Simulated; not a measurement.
{"what": "One H atom of 5 eV hits a rearranged form of amorphous Si₃N₄ with NH₂ and NH, along the normal, as an ion from a plasma would", "aimed_at": "point 1 of an evenly scattered sequence", "series": "Other records change one of the energy, the projectile, the angle, the aim and the surface.", "method": "Born–Oppenheimer dynamics on r²SCAN forces from plane-wave PAW DFT in VASP, at a cutoff of 400 eV, with the PAW files Si_GW, N_GW_new and H_GW, the Γ point, Gaussian smearing of 0.08 eV and no dipole correction. Our script moved the atoms by velocity Verlet, with a varying time step. The slab was relaxed in r²SCAN, to forces of 0.04 eV/Å, and starts at rest, with no thermal or zero-point motion. The H arrives as a neutral atom with 5 eV far from the surface, and stands for an ion that has been neutralised on its way in. It starts spin-polarised, and the total spin is free to change. The atoms at the slab's back are on weak springs, with friction and a mass of at least 16 daltons, so that they take up the shock as a deep solid would. Atoms over 6.1 Å to the side of the first contact have a weaker friction, which takes up what would have spread sideways, unless the projectile has touched them or they're off their sites. Spin-polarised states are tried as atoms come loose. They're also tried every 70 steps while a bond is broken. If a trial's state is lower, and the atom or group that gains the moment is loose, that gets the difference back as motion, having been pulled back by too high a state. Otherwise the difference is lost. Whatever comes clear of the slab is taken out of the cell, and its energy is corrected for the rest of its way by calculating it and the slab apart. The run ends 60 fs after the last atom had 1 eV or was on its way out, or at a limit of time or steps. It goes on for up to 510 fs after the hardest collision while a halogen, or a projectile heavier than He, is driven in and most of the energy is potential, since it may then rebound. If a bond has changed, an atom other than H is over 2 Å from its place, or the slab has gained or lost an atom, it's then relaxed with its back held, which is a sudden quench. Any fall to another spin state that VASP made by itself, between trials, counts in the total's error.", "surface": "The slab was cut from a glass that learned NEP potentials quenched from the melt, and that r²SCAN+rVV10 relaxed to zero stress. Its lower part is held, and the cut bonds there are capped with H. The learned PET-MAD-S 1.6 annealed both the glass and the slab's top, and r²SCAN+rVV10 then chose among several forms. This is one patch of 1.2 nm² of one glass, whose sites differ from each other and from other patches'. Its top has tetrahedra that share an edge, which may be unusually reactive. All that, and any count in its name, describes the surface as it was first made. A further search with nothing added, on learned potentials and then in DFT, found a rearranged form, which is the start here. Its energy against the first, in eV a cell, is -0.89 in r²SCAN+rVV10, -1.07 in RPBE and -0.80 in rev-vdW-DF2. Back bonds broken: 3 Si–N. New ones: 2 Si–N. It has 2 more NH and 1 fewer NH₂. Pairs of tetrahedra that share an edge, which may be unusually reactive: 6, against 5 at first. A real surface needn't have this form. For this impact it was repeated sideways, to 2 times the area. The cell is Si₆₂N₉₂H₅₆, over 233 Å², and 10.2 Å thick. Here only 54 atoms count as its back, and the rest are free.", "known_errors": "This is one trajectory, and no yield or mean. The first collision changes smoothly with the aim and the energy, but what leaves and what damage stays can change wholly with a shift of a few tenths of an Å, as a real surface's vibrations would bring. The surface is undamaged, where one under a plasma is soon disordered. The electrons stay in their ground state, so an ion's neutralisation energy and any heating of the electrons are left out. Along the part of its path that lies no more than 1 Å outside the slab, Lindhard and Scharff's formula puts the projectile's loss to them at 1.6 eV (32% of its energy), which is only a rough guide for so slow an atom, and ignores the slab's gap, which should lessen it. The usual cells' sizes and frictions were tested with the learned potential NEP89 and a ZBL repulsion, on 780 impacts of Ar at 25 to 75 eV on 13 surfaces, against cells of about 800 to 1,500 atoms, which for the amorphous ones were wider but no deeper. The projectile's fate was the same in 97%, and the energy that it kept differed by a mean 0.4% of the impact's. Where either cell lost an atom off its top, both lost as many in about 70%. The counts of broken bonds differed by 28% of their mean. This sort of impact hasn't been checked against measurements.", "doubts": ["Some of these results are doubtful; see the notes after them."], "depths": "Depths count down from the host's top, which is the highest atom of its own elements in the slab at rest, outside any loose molecule, and are negative above that. Bonds are judged by distance.", "first_atoms_near_the_line_of_flight_in_r²SCAN": [{"atom": "N", "depth_Å": 4.2, "off_the_line_by_Å": 1.12, "bonded_to": "3 Si", "its_shortest_bond_Å": 1.69, "Bader_charge_e": -2.3}, {"atom": "Si", "depth_Å": 5.21, "off_the_line_by_Å": 0.41, "bonded_to": "4 N", "its_shortest_bond_Å": 1.74, "Bader_charge_e": 3.04}, {"atom": "N", "depth_Å": 4.34, "off_the_line_by_Å": 1.95, "bonded_to": "3 Si", "its_shortest_bond_Å": 1.72, "Bader_charge_e": -2.29}, {"atom": "N", "depth_Å": 5.55, "off_the_line_by_Å": 1.71, "bonded_to": "3 Si", "its_shortest_bond_Å": 1.75, "Bader_charge_e": -2.29}], "outcome_in_r²SCAN": "The H is reflected, and keeps 4.01 eV (80.1% of its energy). Nothing else leaves within 118 fs. No bond is left broken or new.", "the_trajectory_in_r²SCAN": {"fs": 118, "steps": 220, "the_projectile's_greatest_depth_Å": 4.23, "its_closest_approaches_Å": {"H": 1.12, "N": 1.21, "Si": 1.16}, "what_came_clear": [{"what": "H", "through": "the top", "clear_after_fs": 57, "kinetic_energy_far_away_eV": 4.01, "degrees_from_the_normal": 31, "turned_by_degrees": 149, "cost_of_the_rest_of_its_way_when_taken_out_eV": 0.01}], "greatest_kinetic_energy_of_one_of_the_slab's_atoms_eV": {"Si": {"in_the_trajectory": 0.25, "from_a_head-on_collision_of_two_free_atoms": 0.67}, "N": {"in_the_trajectory": 0.17, "from_a_head-on_collision_of_two_free_atoms": 1.25}, "H": {"in_the_trajectory": 0.04, "from_a_head-on_collision_of_two_free_atoms": 5.0}}, "where_the_energy_is_at_the_end_eV": {"the_motion_of_all_that_left": 4.01, "the_motion_of_all_that_stayed": 0.39, "potential_energy": 0.3, "taken_up_by_friction": 0.13, "lost_by_the_total's_error": 0.15}, "some_steps": {"columns": ["fs", "the projectile's depth, Å", "its kinetic energy, eV", "its nearest atom, Å", "the slab's kinetic energy, eV", "the potential energy, eV"], "rows": [[0.3, -0.89, 5.02, "H 2.87", 0.0, -0.02], [2.3, -0.26, 5.03, "H 2.49", 0.0, -0.03], [4.4, 0.37, 5.03, "H 2.23", 0.0, -0.03], [6.4, 1.0, 5.03, "H 2.12", 0.0, -0.04], [8.4, 1.63, 5.04, "H 2.21", 0.0, -0.05], [10.4, 2.26, 5.04, "N 2.24", 0.0, -0.06], [12.5, 2.89, 4.84, "N 1.73", 0.01, 0.12], [14.6, 3.51, 4.1, "N 1.33", 0.02, 0.85], [18.1, 4.22, 1.05, "Si 1.16", 0.22, 3.72], [23.1, 3.73, 3.8, "H 1.54", 0.4, 0.74], [34.5, 1.89, 3.54, "H 1.18", 0.33, 1.03], [46.3, -0.43, 3.87, "N 1.60", 0.32, 0.65], [55.4, -2.59, 4.03, "H 2.71", 0.44, 0.35], [96.7, null, null, null, 0.41, 0.35]]}}, "the_hardest_collision": {"about": "The step with the greatest force on the projectile, before anything had left. Its potential energy counts from the slab at rest and the projectile far away, and is a single point in each method on r²SCAN's structures.", "fs": 18.1, "depth_Å": 4.22, "nearest_atom": "Si", "distance_Å": 1.16, "r²SCAN_force_eV_per_Å": 14.4, "the_projectile's_kinetic_energy_eV": 1.05, "potential_energy_eV": {"r²SCAN": 3.72, "r²SCAN+rVV10": 3.68, "PBEsol": 3.55, "RPBE": 3.93}, "the_methods'_spread": "0.38 eV, which is 8% of the impact's energy", "potential_energy_in_tests_eV": {"r²SCAN with a cutoff of 600 eV": 3.69}}, "starting_structure": {"about": "36 atoms at and beneath the first contact, relaxed in r²SCAN. All places are in Cartesian Å, with x and y from the aim, and z from the host's top. The line of flight crosses x = y = 0 at z = 2.73.", "cell": [[-10.136, 10.854, 0.0], [-11.321, -10.854, 0.0], [0.0, 0.0, 24.2]], "r²SCAN_gap_on_these_k-points_eV": 4.22, "atoms": ["H 2.81 3.44 0.73", "H -4.10 -1.17 -0.88", "H 0.13 2.11 -1.05", "H 3.26 -2.44 -1.13", "H 2.00 -3.48 -1.36", "N 1.08 2.17 -1.40", "N -4.95 -1.18 -1.43", "Si 2.14 3.57 -1.51", "N 2.59 -2.79 -1.81", "H 0.64 -5.15 -2.11", "H 2.24 -0.89 -2.41", "H -0.08 3.54 -2.60", "N 3.00 2.65 -2.66", "N -1.04 3.28 -2.77", "Si 1.78 1.47 -2.84", "N 2.47 -0.06 -2.98", "H -0.92 -2.07 -3.08", "Si 3.33 -3.29 -3.30", "N -3.11 1.97 -3.31", "N 4.36 -1.90 -3.72", "Si -2.58 -3.54 -3.79", "Si -1.45 1.96 -3.83", "N -1.50 -2.26 -3.88", "Si 3.82 -0.27 -4.04", "N -3.81 -0.68 -4.13", "N -1.09 0.29 -4.20", "N 1.95 -3.86 -4.32", "N 0.97 1.69 -4.34", "Si -4.18 1.04 -4.34", "Si -2.19 -0.91 -4.63", "Si 0.33 0.25 -5.21", "Si 0.52 3.04 -5.36", "N -1.15 2.70 -5.42", "N 1.17 -1.24 -5.55", "Si 1.42 -2.96 -5.74", "N 0.00 0.63 -6.90"]}, "notes_on_the_results": {"doubts": ["The total energy's final error, of 0.15 eV (3% of the impact's energy), is over a tenth of the little that the projectile lost."]}, "run_times": ["r²SCAN relaxation in VASP (210 atoms): 3,428 s on 32 vCPUs (Intel Xeon).", "single points of a free atom or molecule in VASP, in several spin states (r²SCAN), 2 runs (1 atoms): 30 s each on 16 vCPUs (AMD EPYC).", "a leg of a r²SCAN trajectory in VASP, 7 runs (211 atoms): 1,538 to 7,887 s each on 32 vCPUs (AMD EPYC, Intel Xeon).", "single points in VASP (r²SCAN, r²SCAN+rVV10, PBEsol, RPBE), 2 runs (210 to 211 atoms): 425 to 1,229 s each on 32 vCPUs (AMD EPYC, Intel Xeon).", "single points of a free atom or molecule in VASP, in several spin states (r²SCAN, r²SCAN+rVV10, PBEsol, RPBE) (1 atoms): 65 s on 16 vCPUs (AMD EPYC).", "r²SCAN single point in VASP, with Bader's charges by critic2 (210 atoms): 296 s on 32 vCPUs (AMD EPYC).", "single point in VASP (r²SCAN), 2 runs (210 to 211 atoms): 468 to 722 s each on 32 vCPUs (AMD EPYC, Intel Xeon)."]}